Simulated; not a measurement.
{"material": "F-43m YNiSb(100) on P4/nmm LaSF(001)", "family": "junctions of semiconductors and insulators", "design": {"substrate": "LaSF", "film": "YNiSb", "fit": 1}, "method": "One abrupt interface between two stoichiometric slabs in vacuum, at 0 K, with the film strained to the substrate. Indices are on the axes of each space group's standard setting. Each crystal was relaxed beforehand in r²SCAN+rVV10 in VASP. The learned potential PET-MAD ranked its faces and endings, and with D3 chose the arrangement, and but for magnetic metals and some other magnets set the film's thinning and inner displacements and each slab's far face, which DFT holds as they are. r²SCAN+rVV10 in our DFT code (PAW, 480 eV, dipole correction) relaxed up to 6 Å on each side of the interface, and the same atoms of each slab alone, for up to three pairs of endings. The values are those of the pair with the highest work of separation less the cost of its two cuts, which is the potential's less what the bare slabs gain in DFT. Band edges are those of the unstrained bulk crystals in HSE06, plus any spin–orbit shift from r²SCAN in VASP, lined up by the atoms' potentials in each slab's middle, and followed to the interface along any field there.", "check_against_measurements": {"summary": "The valence offsets were compared with published measurements on 103 pairs, whatever face was measured, and the conduction offsets on 40, many of them derived from measured gaps. They were 0.91 and 0.93 eV off (root mean square). Half of the valence offsets were within 0.38 eV, but 19 missed by over 1 eV, and the worst by 3.9 eV. Sorted afterwards, those with a face that is said to be made neutral by a partly filled plane, or with a warning of a field, did no better than predicting no change, and those with a gap of over 6 eV were about 1.2 eV off. The work and the dipole are unchecked. About a fifth of the library was added after this comparison: most of its magnets, ordered alloys and semimetals, every crystal of over 24 atoms, and those with Pr, Nd or a noble gas.", "properties": {"valence offset": {"bar": "missed, with a mean error in a change of 0.92 eV, against a bar of 0.35 and 1.76 for predicting no change", "least_change_taken_as_resolved": "0.95 eV"}, "conduction offset": {"bar": "missed, with a mean error in a change of 0.70 eV, against a bar of 0.35 and 1.42 for predicting no change", "least_change_taken_as_resolved": "0.95 eV"}}}, "known_limit": "Our DFT code often warns that a k-mesh, which is shifted off Γ, lacks the crystal's symmetry. For 107 bulk crystals with that warning, the HSE06 gaps were within 0.1 eV of VASP's. Its effect on the slabs is untested.", "warnings": ["Nothing tests how far the two crystals would react in time, or whether this interface could be grown. Other faces, endings or oxygen contents can give very different values."], "caution": "Some of these results are doubtful; see the notes after them.", "substrate": {"formula": "LaSF", "space_group": "P4/nmm", "lattice_lengths_A": [4.039, 4.039, 6.932], "face": "(001)", "cells_in_the_ending": 1, "outer_planes_before_relaxing": "S, La at 0.8 Å, F₂ at 2.4 Å", "on_the_relaxed_bare_face": "each element's outermost atom lies at a depth of 0.0 Å for S, 0.9 Å for La and 2.5 Å for F", "hse06_gap_eV": 2.35, "r2scan_rvv10_gap_without_spin_orbit_coupling_eV": 1.82, "spin_orbit_coupling_included": true, "bare_ionisation_energy_eV": 7.01, "bare_electron_affinity_eV": 4.66}, "film": {"formula": "YNiSb", "space_group": "F-43m", "lattice_lengths_A": [6.312, 6.312, 6.312], "face": "(100)", "cells_in_the_ending": 2, "outer_planes_before_relaxing": "Ni, Y₂Sb₂ at 1.6 Å", "on_the_relaxed_bare_face": "each element's outermost atom lies at a depth of 0.0 Å for Ni, 1.0 Å for Sb and 1.1 Å for Y", "note": "The lattice lengths are the unstrained crystal's, and the bare levels the strained film's.", "hse06_gap_eV": 0.4, "r2scan_rvv10_gap_without_spin_orbit_coupling_eV": 0.4, "spin_orbit_coupling_included": true, "bare_ionisation_energy_eV": 3.88, "bare_electron_affinity_eV": 3.47}, "fit": "4 cells of YNiSb(100) on 5 of LaSF(001), with [01-1] along [120], in 81.6 Å² and 174 atoms; the film is strained by +1.2% and +1.2% in the plane and −0.3% along its normal", "values": {"valence_offset_eV": 2.48, "conduction_offset_eV": 0.53, "work_of_separation_J_per_m2": 1.22, "shortest_distance_across_A": 2.33, "interface_dipole_eV": -0.65, "alignment": "a broken gap (type III), with the lower conduction edge in LaSF and the higher valence edge in YNiSb"}, "standard_errors": {"valence_offset_eV": 0.2, "conduction_offset_eV": 0.2, "interface_dipole_eV": 0.2}, "definitions": {"valence_offset_eV": "The film's valence edge less the substrate's.", "conduction_offset_eV": "The film's conduction edge less the substrate's.", "work_of_separation_J_per_m2": "The energy to part the interface into two relaxed slabs, with the film still strained.", "shortest_distance_across_A": "The shortest distance between an atom of the substrate and one of the film.", "interface_dipole_eV": "How far joining raises the film's levels against the substrate's, from where a common vacuum level puts them.", "standard_errors": "Rough allowances for tied endings, a field in a slab, charge in r²SCAN's bands or a semimetal's gap on the k-mesh. They aren't statistical, and leave out the method's own error."}, "search": ["the learned potential PET-MAD, with D3's dispersion, relaxed 32 placings, and has a work of separation of 1.30 J/m² for this one", "LaSF ends, before relaxing and in one cell of its face, in S, La at 0.8 Å, F₂ at 2.4 Å", "YNiSb(100) is made neutral by a partly filled outer plane, and ends, before relaxing and in 2 cells of its face, in Ni, Y₂Sb₂ at 1.6 Å"], "other_endings": [], "bonding": "shortest distance across 2.33 Å (Ni–S, the film's atom first); contacts within 1.17 times their covalent radii and 0.7 Å of both atoms' shortest: Ni–S 4.9 per nm² at 2.33 Å, Y–S 4.9 per nm² at 2.83–3.39 Å, Ni–La 2.5 per nm² at 3.01–3.02 Å", "structure": {"cell_A": [[4.039, 8.077, 0.0], [-8.077, 4.039, 0.0], [0.0, 0.0, 56.0]], "symbols": "S La F F La S S La F F La S S La F F La S S La F F La S S La F F La S S La F F La S S La F F La S S La F F La S S La F F La S S La F F La S S La F F La S S La F F La S S La F F La S S La F F La S S La F F La S Ni Y Sb Y Sb Ni Ni Y Sb Y Sb Ni Ni Y Sb Y Sb Ni Ni Y Sb Y Sb Ni Ni Y Sb Y Sb Ni Ni Y Sb Y Sb Ni Ni Y Sb Y Sb Ni Ni Y Sb Y Sb Ni Ni Y Sb Y Sb Ni Ni Y Sb Y Sb Ni Ni Y Sb Y Sb Ni Ni Y Sb Y Sb Ni Ni Y Sb Y Sb Ni Ni Y Sb Y Sb Ni", "substrate_atoms": 90, "positions_from_the_learned_potential_A": [[-2.02, 4.04, 7.14], [-4.03, 6.05, 8.03], [-4.03, 4.03, 9.65], [-2.02, 6.05, 9.65], [-2.02, 4.04, 11.25], [-4.04, 6.06, 12.08], [-2.02, 4.04, 14.18], [-4.04, 6.06, 15.0], [-4.04, 4.04, 16.6], [-2.02, 6.06, 16.6], [-2.02, 4.04, 18.19], [-4.04, 6.06, 19.01], [-2.02, 4.04, 21.11], [-4.06, 6.04, 21.88], [-4.03, 4.0, 23.62], [-2.04, 6.0, 23.61], [-2.02, 4.04, 25.15], [-4.09, 5.87, 26.2], [-2.02, 8.08, 7.14], [-4.03, 10.09, 8.03], [-4.03, 8.07, 9.65], [-2.02, 10.09, 9.65], [-2.02, 8.08, 11.25], [-4.04, 10.1, 12.08], [-2.02, 8.08, 14.18], [-4.04, 10.1, 15.0], [-4.04, 8.08, 16.6], [-2.02, 10.1, 16.6], [-2.02, 8.08, 18.19], [-4.04, 10.1, 19.01], [-2.02, 8.08, 21.11], [-4.04, 10.09, 21.86], [-4.07, 8.02, 23.59], [-2.07, 10.08, 23.52], [-2.01, 8.06, 24.98], [-4.01, 10.08, 26.16], [-6.06, 4.04, 7.14], [0.0, 2.01, 8.03], [-4.03, 12.11, 9.65], [-6.06, 6.05, 9.65], [-6.06, 4.04, 11.25], [-0.0, 2.02, 12.08], [-6.06, 4.04, 14.18], [-0.0, 2.02, 15.0], [0.0, 0.0, 16.6], [-6.06, 6.06, 16.6], [-6.06, 4.04, 18.19], [-0.0, 2.02, 19.01], [-6.06, 4.04, 21.11], [0.02, 2.04, 21.88], [-8.04, 4.09, 23.59], [-6.06, 6.06, 23.63], [-6.09, 4.0, 25.17], [0.03, 2.22, 26.2], [-6.06, 8.08, 7.14], [0.0, 6.05, 8.03], [0.01, 4.03, 9.65], [2.02, 6.05, 9.65], [-6.06, 8.08, 11.25], [0.0, 6.06, 12.08], [2.02, 4.04, 14.18], [0.0, 6.06, 15.0], [-0.0, 4.04, 16.6], [2.02, 6.06, 16.6], [2.02, 4.04, 18.19], [0.0, 6.06, 19.01], [2.02, 4.04, 21.11], [0.01, 6.04, 21.87], [0.0, 4.08, 23.63], [2.09, 6.07, 23.53], [-6.01, 8.11, 25.17], [0.19, 6.24, 26.01], [2.02, 8.08, 7.14], [0.0, 10.09, 8.03], [0.01, 8.07, 9.65], [-2.02, 2.02, 9.65], [2.02, 8.08, 11.25], [0.0, 10.1, 12.08], [2.02, 8.08, 14.18], [0.0, 10.1, 15.0], [-0.0, 8.08, 16.6], [-2.02, 2.02, 16.6], [2.02, 8.08, 18.19], [0.0, 10.1, 19.01], [2.02, 8.08, 21.11], [-4.04, 2.03, 21.87], [0.01, 8.07, 23.48], [-1.99, 2.08, 23.61], [2.02, 8.1, 24.98], [-0.16, 9.92, 25.98], [-1.02, 1.03, 48.86], [-1.99, 9.19, 47.73], [-3.03, 2.04, 47.79], [1.97, 7.01, 47.73], [-1.03, 6.08, 47.79], [-4.05, 10.11, 46.17], [-0.01, 8.09, 46.17], [-7.08, 4.06, 44.62], [2.01, 7.07, 44.62], [-3.04, 2.03, 44.62], [-2.03, 9.11, 44.62], [-1.02, 1.02, 43.06], [0.99, 5.06, 43.06], [-2.03, 9.1, 41.49], [-3.04, 2.03, 41.49], [2.0, 7.08, 41.49], [-7.08, 4.05, 41.49], [-4.05, 10.11, 39.92], [-0.01, 8.09, 39.92], [-1.02, 6.07, 38.35], [2.0, 7.08, 38.35], [-3.04, 2.03, 38.35], [-2.03, 9.1, 38.35], [-1.02, 1.02, 36.77], [0.99, 5.06, 36.77], [-2.03, 9.1, 35.2], [-3.04, 2.03, 35.2], [2.0, 7.08, 35.2], [-7.08, 4.05, 35.2], [-4.05, 10.11, 33.63], [-0.01, 8.09, 33.63], [-1.04, 6.09, 32.1], [2.02, 7.08, 32.03], [-5.09, 8.09, 32.09], [-2.06, 9.11, 32.02], [-1.01, 1.0, 30.49], [0.96, 5.1, 30.49], [-2.26, 9.24, 28.77], [-3.04, 1.89, 29.01], [2.21, 6.95, 28.79], [-1.04, 6.23, 29.01], [-0.01, 8.1, 27.41], [-3.04, 7.08, 48.86], [0.03, 3.13, 47.73], [-5.05, 8.09, 47.79], [-4.09, 4.99, 47.73], [-7.09, 4.06, 47.79], [-2.03, 4.06, 46.17], [-6.07, 6.08, 46.17], [-1.03, 6.08, 44.62], [-4.05, 5.06, 44.62], [-5.05, 8.09, 44.62], [-0.01, 3.05, 44.62], [-3.04, 7.08, 43.06], [-5.06, 3.04, 43.06], [-0.01, 3.04, 41.49], [-5.06, 8.09, 41.49], [-4.05, 5.06, 41.49], [-1.02, 6.07, 41.49], [-2.03, 4.05, 39.92], [-6.07, 6.07, 39.92], [-7.08, 4.05, 38.35], [-4.05, 5.06, 38.35], [-5.06, 8.09, 38.35], [-0.01, 3.04, 38.35], [-3.04, 7.08, 36.77], [-5.06, 3.04, 36.77], [-0.01, 3.04, 35.2], [-5.06, 8.09, 35.2], [-4.05, 5.06, 35.2], [-1.02, 6.07, 35.2], [-2.03, 4.05, 33.63], [-6.07, 6.07, 33.63], [-7.06, 4.06, 32.09], [-4.04, 5.06, 32.06], [-3.04, 2.02, 32.1], [-0.04, 3.05, 32.06], [-3.06, 7.11, 30.49], [-5.04, 3.0, 30.48], [-0.17, 3.1, 28.88], [-5.19, 7.98, 29.01], [-3.9, 5.0, 28.88], [-6.97, 4.16, 29.01], [-6.07, 6.07, 27.42]], "relaxed_positions_A": [[-2.02, 4.04, 7.14], [-4.03, 6.05, 8.03], [-4.03, 4.03, 9.65], [-2.02, 6.05, 9.65], [-2.02, 4.04, 11.25], [-4.04, 6.06, 12.08], [-2.02, 4.04, 14.18], [-4.04, 6.06, 15.0], [-4.04, 4.04, 16.6], [-2.02, 6.06, 16.6], [-2.02, 4.04, 18.19], [-4.04, 6.06, 19.01], [-2.02, 4.04, 21.11], [-4.05, 6.04, 21.91], [-4.04, 3.99, 23.59], [-2.05, 5.99, 23.59], [-2.02, 4.04, 25.17], [-4.08, 5.9, 26.16], [-2.02, 8.08, 7.14], [-4.03, 10.09, 8.03], [-4.03, 8.07, 9.65], [-2.02, 10.09, 9.65], [-2.02, 8.08, 11.25], [-4.04, 10.1, 12.08], [-2.02, 8.08, 14.18], [-4.04, 10.1, 15.0], [-4.04, 8.08, 16.6], [-2.02, 10.1, 16.6], [-2.02, 8.08, 18.19], [-4.04, 10.1, 19.01], [-2.02, 8.08, 21.11], [-4.04, 10.1, 21.9], [-4.07, 8.01, 23.55], [-2.08, 10.08, 23.48], [-2.02, 8.05, 25.01], [-4.03, 10.09, 26.07], [-6.06, 4.04, 7.14], [0.0, 2.01, 8.03], [-4.03, 12.11, 9.65], [-6.06, 6.05, 9.65], [-6.06, 4.04, 11.25], [0.0, 2.02, 12.08], [-6.06, 4.04, 14.18], [0.0, 2.02, 15.0], [0.0, 0.0, 16.6], [-6.06, 6.06, 16.6], [-6.06, 4.04, 18.19], [0.0, 2.02, 19.01], [-6.06, 4.04, 21.11], [0.01, 2.04, 21.91], [-8.05, 4.1, 23.56], [-6.06, 6.06, 23.6], [-6.1, 4.02, 25.16], [0.03, 2.18, 26.16], [-6.06, 8.08, 7.14], [0.0, 6.05, 8.03], [0.01, 4.03, 9.65], [2.02, 6.05, 9.65], [-6.06, 8.08, 11.25], [0.0, 6.06, 12.08], [2.02, 4.04, 14.18], [0.0, 6.06, 15.0], [0.0, 4.04, 16.6], [2.02, 6.06, 16.6], [2.02, 4.04, 18.19], [0.0, 6.06, 19.01], [2.02, 4.04, 21.11], [0.01, 6.05, 21.91], [-0.01, 4.09, 23.59], [2.08, 6.07, 23.49], [-6.02, 8.1, 25.16], [0.2, 6.22, 26.0], [2.02, 8.08, 7.14], [0.0, 10.09, 8.03], [0.01, 8.07, 9.65], [-2.02, 2.02, 9.65], [2.02, 8.08, 11.25], [0.0, 10.1, 12.08], [2.02, 8.08, 14.18], [0.0, 10.1, 15.0], [0.0, 8.08, 16.6], [-2.02, 2.02, 16.6], [2.02, 8.08, 18.19], [0.0, 10.1, 19.01], [2.02, 8.08, 21.11], [-4.05, 2.03, 21.91], [0.0, 8.07, 23.48], [-1.99, 2.09, 23.59], [2.02, 8.11, 25.01], [-0.19, 9.94, 25.98], [-1.02, 1.02, 48.84], [-1.99, 9.18, 47.7], [-3.03, 2.03, 47.76], [1.97, 7.0, 47.71], [-1.03, 6.08, 47.76], [-4.05, 10.11, 46.15], [-0.01, 8.09, 46.15], [-7.09, 4.06, 44.6], [2.0, 7.07, 44.59], [-3.04, 2.03, 44.6], [-2.03, 9.11, 44.59], [-1.03, 1.02, 43.04], [0.99, 5.06, 43.04], [-2.04, 9.1, 41.46], [-3.05, 2.03, 41.46], [2.0, 7.08, 41.46], [-7.08, 4.05, 41.46], [-4.05, 10.11, 39.89], [-0.02, 8.09, 39.89], [-1.03, 6.07, 38.32], [2.0, 7.08, 38.32], [-3.05, 2.03, 38.32], [-2.04, 9.1, 38.32], [-1.03, 1.02, 36.75], [0.99, 5.06, 36.75], [-2.04, 9.1, 35.17], [-3.05, 2.03, 35.17], [2.0, 7.08, 35.17], [-7.08, 4.05, 35.17], [-4.05, 10.11, 33.6], [-0.02, 8.09, 33.6], [-1.03, 6.09, 32.06], [2.02, 7.07, 31.99], [-5.08, 8.09, 32.05], [-2.05, 9.11, 31.99], [-1.02, 1.0, 30.46], [0.96, 5.09, 30.45], [-2.24, 9.24, 28.76], [-3.03, 1.88, 28.97], [2.2, 6.94, 28.77], [-1.05, 6.22, 28.96], [-0.01, 8.09, 27.37], [-3.04, 7.08, 48.84], [0.03, 3.13, 47.7], [-5.05, 8.09, 47.76], [-4.09, 4.99, 47.71], [-7.09, 4.06, 47.76], [-2.03, 4.05, 46.15], [-6.07, 6.07, 46.15], [-1.03, 6.08, 44.6], [-4.05, 5.05, 44.59], [-5.06, 8.09, 44.6], [-0.01, 3.05, 44.59], [-3.05, 7.08, 43.04], [-5.06, 3.04, 43.04], [-0.02, 3.04, 41.46], [-5.06, 8.09, 41.46], [-4.05, 5.06, 41.46], [-1.03, 6.07, 41.46], [-2.04, 4.05, 39.89], [-6.07, 6.07, 39.89], [-7.08, 4.05, 38.32], [-4.05, 5.06, 38.32], [-5.06, 8.09, 38.32], [-0.02, 3.04, 38.32], [-3.05, 7.08, 36.75], [-5.06, 3.04, 36.75], [-0.02, 3.04, 35.17], [-5.06, 8.09, 35.17], [-4.05, 5.06, 35.17], [-1.03, 6.07, 35.17], [-2.04, 4.05, 33.6], [-6.07, 6.07, 33.6], [-7.06, 4.05, 32.06], [-4.04, 5.05, 32.02], [-3.04, 2.01, 32.06], [-0.03, 3.05, 32.02], [-3.05, 7.1, 30.45], [-5.03, 3.01, 30.45], [-0.16, 3.1, 28.84], [-5.18, 7.98, 28.97], [-3.9, 5.0, 28.84], [-6.97, 4.15, 28.97], [-6.07, 6.06, 27.38]], "largest_force_eV_per_A": 0.035}, "notes_on_the_results": {"warnings": ["The slab of LaSF carries a field, by which its levels are put 0.14 eV lower at the interface than in its middle. The values are less sure for that.", "The slab of YNiSb carries a field, by which its levels are put 0.13 eV higher at the interface than in its middle. The values are less sure for that.", "YNiSb's bare levels, and so the dipole, are those of its partly filled plane, and may be far from a real surface's. So may the line-up, where the crystals hardly bond.", "In r²SCAN's narrower gaps the two crystals' bands overlap, so charge that passes between them may make the offsets too small."]}, "run_times": ["structure search with the learned potential PET-MAD and D3 (174 atoms): 208 s on 16 vCPUs (AMD EPYC).", "r²SCAN+rVV10 potentials and edges of a bulk crystal in our DFT code, 2 runs (3 to 6 atoms): 7 to 9 s each on 16 vCPUs (Intel Xeon).", "HSE06 band edges of a bulk crystal in our DFT code, 2 runs (3 to 6 atoms): 7 to 19 s each on 16 vCPUs (AMD EPYC, Intel Xeon).", "r²SCAN+rVV10 relaxation of a slab in our DFT code, 3 runs (84 to 174 atoms): 94 to 677 s each on 16 vCPUs (AMD EPYC, Intel Xeon).", "r²SCAN+rVV10 single point of a slab in our DFT code (174 atoms): 227 s on 60 vCPUs (AMD EPYC).", "r²SCAN+rVV10 single point of a slab in our DFT code, 2 runs (84 to 90 atoms): 93 to 189 s each on 16 vCPUs (AMD EPYC, Intel Xeon)."]}